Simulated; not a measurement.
{"formula": "La2Cr3O12", "space_group": "Fddd", "property": "phonon spectrum", "method": {"name": "harmonic phonons by finite displacements in r²SCAN", "program": "The DFT code for the forces and phonopy 4.13 for the dynamical matrices, with our own scripts for the force constants, their interpolation and the sums", "known_error": "In our tests of r²SCAN on insulators without moments, the highest optical frequency at Γ, without any longitudinal shift, was typically 1.3% from the measured one (91 crystals) and the entropy at 298 K 1.2% (62), with nine in ten within about 6 and 4%, but one soft polar mode was 30% too low. Those tests had phonopy's usual interpolation, and not this one, which hasn't been tested against measurement. It's least sure for the softest sound waves, which it can make too stiff or too soft, and so for the displacements, above all in layers, chains or molecules."}, "notes": ["The force constants are from frozen waves at 5 distinct wavevectors, on a superlattice that is at least 12 Å across. One further wave was calculated apart, and the interpolation doesn't use it.", "The LO–TO splitting is from Born charges and ε∞ found by perturbation theory with r²SCAN.", "The optical frequencies at Γ are without the shift of the longitudinal modes.", "The sums over the modes are given whether or not the crystal survives to each temperature, and leave out anharmonicity and thermal expansion.", "An instability between the calculated wavevectors could be missed, as could a weak one to a uniform strain.", "The Debye temperature is that of a Debye spectrum with the same mean frequency, and can lie far from the usual one, which rests on the sound waves.", "Wavevectors q are in the reciprocal axes of the conventional cell. After ≡ comes the shortest equivalent one.", "The remaining notes are on the crystal's structure and ground state.", "In a chromate or an alkali metal's vanadate, the gap in r²SCAN can be too wide, as four were by 15 to 23% in our tests."], "caution": "Some of these results are doubtful; see the notes after them.", "structure": {"origin_choice": 2, "cell": {"a": 6.494, "b": 10.489, "c": 31.517}, "sites": [["La", "16g", 0.125, 0.125, 0.2961], ["Cr", "8a", 0.125, 0.125, 0.125], ["Cr", "16g", 0.125, 0.125, 0.4613], ["O", "32h", 0.019, 0.2847, 0.3448], ["O", "32h", 0.0243, 0.2881, 0.6823], ["O", "32h", 0.0398, 0.2881, 0.0101]], "relaxed_in": "r²SCAN", "starting_structure": "a guess, made by putting other elements into another crystal's structure, and relaxing or resizing it with learned potentials"}, "values": {"has_imaginary_modes": null, "highest_frequency_cm-1": 1029, "optical_frequencies_at_gamma_cm-1": [16, 29, 51, 55, 59, 64, 73, 73, 74, 76, 79, 87, 88, 90, 90, 104, 106, 112, 114, 115, 117, 118, 131, 131, 135, 135, 138, 139, 171, 180, 186, 189, 192, 192, 197, 197, 199, 199, 200, 203, 218, 219, 219, 222, 235, 311, 313, 323, 330, 340, 340, 345, 349, 350, 352, 362, 363, 367, 369, 370, 374, 374, 385, 387, 391, 391, 394, 409, 412, 443, 446, 462, 462, 472, 473, 841, 842, 851, 852, 860, 878, 881, 882, 883, 888, 890, 902, 937, 958, 960, 960, 968, 971, 974, 976, 977, 978, 982, 1009], "highest_longitudinal_frequency_at_gamma_cm-1": 1029, "frequencies_at_zone_boundary_cm-1": {"q = (0, 0, 1)": [19, 19, 29, 29, 40, 40, 42, 42, 62, 62, 77, 77, 81, 81, 85, 85, 95, 95, 106, 106, 115, 115, 118, 118, 122, 122, 133, 133, 137, 137, 165, 165, 182, 182, 192, 192, 194, 194, 197, 197, 202, 202, 218, 218, 219, 219, 240, 240, 312, 312, 327, 327, 341, 341, 346, 346, 351, 351, 364, 364, 365, 365, 375, 375, 378, 378, 391, 391, 392, 392, 410, 410, 445, 445, 462, 462, 472, 472, 842, 842, 852, 852, 880, 880, 882, 882, 889, 889, 902, 902, 958, 958, 964, 964, 972, 972, 977, 977, 980, 980, 1008, 1008], "q = (1, 0, 0) ≡ (0, 1, 1)": [32, 32, 57, 57, 60, 60, 72, 72, 83, 83, 86, 86, 87, 87, 91, 91, 97, 97, 111, 111, 113, 113, 117, 117, 125, 125, 126, 126, 130, 130, 150, 150, 181, 181, 191, 191, 199, 199, 204, 204, 204, 204, 209, 209, 215, 215, 216, 216, 318, 318, 319, 319, 334, 334, 345, 345, 357, 357, 360, 360, 368, 368, 371, 371, 379, 379, 380, 380, 402, 402, 426, 426, 427, 427, 471, 471, 473, 473, 850, 850, 859, 859, 870, 870, 873, 873, 895, 895, 948, 948, 951, 951, 956, 956, 958, 958, 980, 980, 983, 983, 991, 991], "q = (0, 1, 0)": [43, 43, 48, 48, 59, 59, 73, 73, 77, 77, 84, 84, 88, 88, 91, 91, 108, 108, 109, 109, 114, 114, 115, 115, 124, 124, 126, 126, 131, 131, 148, 148, 182, 182, 191, 191, 199, 199, 204, 204, 204, 204, 209, 209, 214, 214, 217, 217, 318, 318, 319, 319, 334, 334, 345, 345, 356, 356, 362, 362, 368, 368, 369, 369, 378, 378, 381, 381, 402, 402, 426, 426, 427, 427, 472, 472, 472, 472, 852, 852, 855, 855, 869, 869, 876, 876, 894, 894, 950, 950, 950, 950, 956, 956, 956, 956, 981, 981, 981, 981, 991, 991], "q = (1/2, 1/2, 1/2)": [51, 55, 55, 56, 58, 64, 65, 69, 73, 74, 78, 79, 82, 86, 92, 94, 100, 105, 110, 112, 114, 119, 121, 122, 129, 131, 134, 148, 160, 168, 169, 170, 174, 179, 180, 181, 200, 204, 205, 206, 211, 218, 218, 220, 224, 224, 229, 230, 312, 320, 320, 324, 338, 338, 347, 347, 359, 363, 363, 367, 369, 370, 372, 373, 375, 378, 380, 384, 392, 393, 409, 416, 416, 418, 458, 476, 476, 493, 832, 842, 843, 862, 872, 876, 877, 880, 886, 886, 909, 924, 924, 935, 955, 955, 958, 959, 959, 961, 989, 1016, 1023, 1023]}, "dispersion_cm-1": {"(ζ, 0, 0)": {"ζ = 0": [0, 0, 0, 16, 29, 52, 55, 59, 64, 73, 73, 74, 76, 79, 87, 89, 90, "…", 977, 978, 982, 1009, 1029], "ζ = 1/2*": [52, 52, 53, 56, 58, 65, 67, 74, 76, 76, 77, 78, 83, 84, 93, "…", 960, 999, 1007, 1022, 1022], "ζ = 1": [32, 32, 57, 57, 60, 60, 72, 72, 83, 83, 86, 86, 87, 87, 91, 91, 97, 97, 111, 111, 113, 113, 117, 117, 125, 125, 126, 126, 130, 130, "…", 956, 956, 958, 958, 980, 980, 983, 983, 991, 991]}, "(0, ζ, 0)": {"ζ = 0": [0, 0, 0, 16, 29, 51, 55, 59, 64, 73, 73, 74, 76, 79, 87, 88, 89, "…", 977, 978, 982, 1002, 1009], "ζ = 1/2*": [32, 33, 37, 45, 48, 54, 64, 65, 68, 71, 78, 81, 83, 84, 89, "…", 970, 982, 985, 994, 999], "ζ = 1": [43, 43, 48, 48, 59, 59, 73, 73, 77, 77, 84, 84, 88, 88, 91, 91, 108, 108, 109, 109, 114, 114, 115, 115, 124, 124, 126, 126, 131, 131, "…", 956, 956, 956, 956, 981, 981, 981, 981, 991, 991]}, "(0, 0, ζ)": {"ζ = 0": [0, 0, 0, 16, 29, 51, 55, 59, 64, 73, 73, 74, 76, 79, 87, 88, 90, "…", 976, 978, 982, 1008, 1009], "ζ = 1/2*": [10, 16, 21, 23, 26, 46, 50, 59, 60, 64, 76, 76, 78, 80, 84, "…", 977, 978, 982, 1008, 1009], "ζ = 1": [19, 19, 29, 29, 40, 40, 42, 42, 62, 62, 77, 77, 81, 81, 85, 85, 95, 95, 106, 106, 115, 115, 118, 118, 122, 122, 133, 133, 137, 137, "…", 964, 964, 972, 972, 977, 977, 980, 980, 1009, 1009]}}, "density_of_states": {"bin_width_cm-1": 100, "percent_of_modes": [16, 21, 10, 21, 8, 0, 0, 0, 10, 11, 2]}, "mean_frequency_cm-1": 393, "mean_frequency_by_element_cm-1": {"La": 129, "Cr": 450, "O": 422}, "debye_temperature_of_the_mean_frequency_K": 753, "widest_gap_cm-1": 339, "branch_groups": [{"branches": 48, "range_cm-1": [0, 284], "kinetic_energy_percent": {"O": 58, "La": 25, "Cr": 17}}, {"branches": 26, "range_cm-1": [311, 447], "kinetic_energy_percent": {"O": 88, "Cr": 11}}, {"branches": 4, "range_cm-1": [458, 493], "kinetic_energy_percent": {"O": 76, "Cr": 23}}, {"branches": 24, "range_cm-1": [832, 1029], "kinetic_energy_percent": {"O": 75, "Cr": 25}}], "zero_point_energy_meV_per_atom": 73.0, "vibrational_free_energy_meV_per_atom": {"50 K": 73, "100 K": 70, "200 K": 58, "298 K": 38, "600 K": -58, "1000 K": -238}, "vibrational_entropy_J_per_K_mol_atoms": {"50 K": 2.7, "100 K": 7.5, "200 K": 16.1, "298 K": 22.8, "600 K": 37.1, "1000 K": 49.0}, "isochoric_heat_capacity_J_per_K_mol_atoms": {"50 K": 4.7, "100 K": 9.6, "200 K": 15.2, "298 K": 18.2, "600 K": 22.4, "1000 K": 23.9}, "isochoric_specific_heat_at_298_K_J_per_g_K": 0.495, "mean_on_site_force_constant_N_per_m": {"La": 175, "Cr": 1005, "O": 260}, "rms_displacement_along_one_axis_at_298_K_Å": null, "rms_displacement_along_one_axis_at_0_K_Å": null, "rms_displacement_by_axis_at_298_K_Å": null}, "ground_state": {"method": "r²SCAN", "program": "dft", "energy_above_hull_meV_per_atom": 0, "magnetic_order": "none"}, "notes_on_the_results": {"notes": ["For the interpolation, each force constant, apart from the dipoles' part, which is summed by Ewald's method, is shared among its pair's periodic images, with weights that fall as the seventh power of their distance, and the shares are then adjusted to meet Born and Huang's conditions of rotational invariance and zero stress. That leaves the modes at the superlattice's own wavevectors as they were calculated.", "Calculated apart, the lowest mode is 18 cm⁻¹ at q = (0, 2/5, 4/5), where the interpolation gives 20.", "The mode of 16 cm⁻¹ at Γ is within the calculation's noise of zero, and so might be imaginary.", "The zone's boundary is listed only where a wave doubles the cell. The softest mode there has 43% of its kinetic energy on La, 34% on O and 24% on Cr, and moves the atoms mostly along a.", "A mode at Γ or on the zone's boundary is too soft, beside the calculation's noise, to be sure of its frequency or that it's real, so the displacements are unsettled and may be far off, and the sums at 50 to 200 K are less sure than the rest.", "The dispersion's lines are in the reciprocal axes of the conventional cell, and run from Γ up to the wave that doubles the primitive cell. A point with * is interpolated, which is least sure for the lowest branches, and can make a real mode imaginary, or an imaginary one real. At ζ = 0 the longitudinal modes have their shift for that direction. Only the lowest and the highest modes are listed, and … stands for the rest."]}, "run_times": {"this_property": ["r²SCAN single point, 150 runs: from 15 s (34 atoms, 72 k-points) to 7.3 min (170 atoms, 10 k-points) on 16 vCPUs, summing to 3.4 h.", "r²SCAN DFPT permittivity and Born charges with their ground state (34 atoms, 35 k-points, further k-points of its own for the field's response): 28 s on 16 vCPUs (AMD EPYC).", "phonopy, phonon spectrum and thermal properties from given force constants (34 atoms): 30 s on 4 vCPUs (Intel Xeon).", "phonopy, phonon spectrum and thermal properties from given force constants (34 atoms): 1.8 min on 1 vCPU (Intel Xeon).", "phonopy, phonon density of states from given force constants (34 atoms): 29 s on 1 vCPU (Intel Xeon).", "phonopy, phonon dispersion from given force constants (34 atoms): 2 s on 1 vCPU (Intel Xeon).", "Together these used 54 vCPU-hours."]}}